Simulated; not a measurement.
{"formula": "La2IrPt", "space_group": "P-3m1", "property": "orbital make-up of the electronic states", "method": {"name": "r²SCAN, with Löwdin's projections of the states", "program": "our DFT code", "known_error": "In our tests on 61 crystals, our DFT code and VASP agreed within 0.05 eV on a centre and 1 point on a share nine times in ten, but another choice of orbitals often changes a share by 10 to 60% of itself, and typically moves a centre by 0.1 eV, or by 0.3 for an early metal's d and 0.7 for a metal's p."}, "notes": ["Our DFT code projects the states on free atoms' orbitals, made orthogonal by Löwdin's method, and our own script averages over energy, so counts and shares are approximate.", "A shell's centre is the mean energy of the middle 80% of its filled states, over all its element's atoms, and its marks are the means around their 10% and 90% points. Its count includes its share of the bonds, so a formally empty shell has one too.", "Energies are from the Fermi level, and states are counted down to −12 eV, or −17 for La 5d. A shell may have gaps between its marks, so its centre is a mean and needn't be a level. Weight in a distant band can pull a mark far out, and the centre too.", "Densities of states are of both spins, and are converged to about 5%, except beside narrow peaks and in dips. Those at the Fermi level are averaged over about 0.1 eV, so beside a steep edge they take in its tail.", "The rest of the states lies in shells that aren't named, such as most elements' outer s, or in no orbital, as between the atoms. Most metals' empty p shells aren't projected on, so their neighbours' counts and shares take in part of that weight.", "The d shell of La is wide enough to take in part of the neighbours' states, so its weight in the filled states and at the Fermi level can be too high.", "The f shell of La is empty in the free atom, so its count is mixed in from other states, and its weight in the filled states and at the Fermi level depends much on the projection.", "These states are calculated without spin–orbit coupling, which would split Ir 5d and Pt 5d."], "structure": {"cell": {"a": 4.568, "c": 5.728}, "sites": [["La", "2d", "1/3", "2/3", 0.2397], ["Ir", "1a", 0, 0, 0], ["Pt", "1b", 0, 0, 0.5]], "relaxed_in": "r²SCAN", "starting_structure": "a guess, made by putting other elements into another crystal's structure, and relaxing or resizing it with learned potentials"}, "values": {"filled_shells": {"La 5d": {"electrons_per_atom": 2.1, "centre_eV": -2.68, "lower_mark_eV": -4.3, "upper_mark_eV": -0.3}, "La 4f": {"electrons_per_atom": 0.2, "centre_eV": -2.4, "lower_mark_eV": -3.8, "upper_mark_eV": -0.5}, "Ir 5d": {"electrons_per_atom": 8.0, "centre_eV": -2.42, "lower_mark_eV": -3.8, "upper_mark_eV": -1.5}, "Pt 5d": {"electrons_per_atom": 8.9, "centre_eV": -3.53, "lower_mark_eV": -4.2, "upper_mark_eV": -2.1}}, "states_at_the_fermi_level_per_eV_per_atom": 0.63, "mean_states_per_eV_per_atom_in_ranges_from_the_fermi_level": {"−1.5 to 0 eV": 0.48, "−0.3 to 0 eV": 0.67, "0 to 0.3 eV": 0.58, "0 to 1.5 eV": 0.77}, "shares_at_the_fermi_level_percent": {"La 5d": 56, "Ir 5d": 7, "La 4f": 5, "Pt 5d": 4, "the rest": 28}, "states_at_the_fermi_level_per_eV_per_atom_of_its_element": {"La 5d": 0.7, "La 4f": 0.066, "Ir 5d": 0.16, "Pt 5d": 0.1}}, "ground_state": {"method": "r²SCAN", "program": "our DFT code", "energy_above_hull_meV_per_atom": 0, "magnetic_order": "none"}, "notes_on_the_results": {"notes": ["Within 1.5 eV of the Fermi level the density of states, per eV and atom and averaged over about 0.1 eV, is highest (1.40) at the upper end of that range. Within 1.5 eV of the Fermi level it is lowest (0.19) at −0.65 eV."]}, "run_times": {"this_property": ["Our DFT code, r²SCAN single point with density of states (4 atoms, 486 k-points, 3,468-point k-mesh for the density of states): 24 s on 4 vCPUs (AMD EPYC)."]}}